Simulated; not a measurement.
{"interface": "coincidence interface of Al-terminated θ-CuAl2(001) with Ti(0001)", "series": ["Clean interfaces of Al-terminated θ-CuAl2(001) with liners and caps", "Clean interfaces of conductors with Ti(0001)"], "method": "Plane-wave PAW r²SCAN in our DFT code, at 0 K, with a smooth cutoff centred on 450 eV. The cell is a superlattice of 150 atoms and 108 Å², with no vacuum. The wire, CuAl2, has its own lattice, and its partner is strained to fit. The atoms and the period were relaxed with 3×2 k-points in the plane and 0.25 eV of Gaussian smearing. The works are from single points with 5×3 k-points and 0.2 eV, extrapolated to no smearing, each with a search for lower electronic states, magnetic ones included. The superlattice's k-points are staggered along z on purpose, for which our DFT code can warn of an asymmetric mesh. A parted cell has 13 Å of vacuum and a dipole correction, and was shaken and relaxed, with the atoms at the superlattice's second interface held. No reconstruction of a bare face was searched for. r²SCAN+rVV10, PBEsol and RPBE are single points on those structures, scaled to their own volumes of CuAl2.", "search": "The learned potentials PET-MAD-XS and PET-MAD proposed forms of a slab, in three independent searches. They made 106 relaxations and 192 short anneals, over translations of one crystal and over the number of CuAl2 formula units at the interface. DFT's low forms then had 8 anneals of 20 ps on another learned potential. The orientation and the partner's termination were chosen, and not searched. The interface was kept sharp, so mixing and reaction weren't tried. The wire's termination was chosen too, and it kept its formula, though a real interface may be richer in one of its elements. r²SCAN relaxed 16 of the forms. The lowest (on the finer mesh, where several were close), or a more symmetric one within 0.03 eV of it, was closed into the superlattice, whose second interface is as cut. That was relaxed again when shaken. Nothing there was over 0.05 eV lower.", "known_errors": "On the same structures of nine interfaces with small repeats and no magnetic metal, two of them with compound wires, VASP's r²SCAN (with rVV10 for one), on other k-points, gave works of separation within 0.05 J/m², and within 1.4%, of our DFT code's. In 12 interfaces with elemental wires that were drawn at random, and in five on SiO2, further anneals of twice the length, from another seed, found no form over 0.05 eV lower. No conductor's thickness was tested. A real liner is often amorphous, off its formula, oxidised or mixed with the wire, and a small cell has no widely spaced misfit dislocations.", "lab_check": "This sort missed its lab check, of works of adhesion. Differences between pairs were off by 1.35 J/m², or 143% of their measured size. Ours was the weakest of the one to three interfaces that we calculated for a pair. Those are at 0 K, and their bare faces can be far more reactive than real ones, while most measurements were made hot.", "doubts": ["The partner is strained by up to 3.6%, which a thick film wouldn't be.", "Some of these results are doubtful; see the notes after them."], "works": {"about": "The work of adhesion parts the two materials, and leaves a perfect face of CuAl2, for which any atoms come from or go to its bulk. Where the interface had moved the partner's atoms far, its face was also relaxed as cut, and the lower one counts. The work of separation leaves each face with the atoms that it had at the interface, in the nearest minimum, which needn't be their lowest. The last work parts the wire itself, and leaves its 18 nearest atoms in the cell on the partner, in the nearest minimum.", "work_of_adhesion_J_m2": {"r²SCAN": 3.26, "r²SCAN+rVV10": 3.64, "PBEsol": 3.4, "RPBE": 2.79}, "work_of_separation_J_m2": {"r²SCAN": 3.29, "r²SCAN+rVV10": 3.67, "PBEsol": 3.4, "RPBE": 2.82}, "work_of_parting_within_the_wire_J_m2": {"r²SCAN": 2.17, "r²SCAN+rVV10": 2.56, "PBEsol": 2.4, "RPBE": 1.75}, "weaker_cut_by_the_works_of_separation_and_of_parting": {"within the wire": ["r²SCAN", "r²SCAN+rVV10", "PBEsol", "RPBE"]}}, "r²SCAN": {"surface_cells_of_wire_and_partner": [3, 15], "angle_between_their_shortest_lattice_vectors_deg": 15.0, "wire_strain_percent": 0, "partner_principal_strains_percent": [0.1, -3.6], "wire_thickness_A": 12.4, "partner_thickness_A": 9.3, "wire_atoms_in_a_full_layer": 18, "wire_atoms_added_at_the_interface": 0, "wires_outer_layers": [{"atoms": 18, "spacing_from_the_partners_first_layer_A": 2.48}], "pairs_across_the_interface": {"Al-Ti": {"shortest_A": 2.63, "within_3.37_A": {"pairs_per_nm2": 43.5, "mean_A": 2.87}}, "Cu-Ti": {"shortest_A": 2.8, "within_3.5_A": {"pairs_per_nm2": 5.6, "mean_A": 2.9}}}, "layers": {"the wire's first layer": {"Al": {"atoms": 12, "hirshfeld_moment_muB": 0.0, "range_of_heights_A": 0.46}, "Cu": {"atoms": 6, "hirshfeld_moment_muB": 0.0, "range_of_heights_A": 0.19}}, "the partner's first layer": {"Ti": {"atoms": 15, "hirshfeld_moment_muB": -0.02, "mean_size_of_those_moments_muB": 0.34, "range_of_heights_A": 1.02}}, "the wire's middle": {"Al": {"atoms": 12, "hirshfeld_moment_muB": 0.0}, "Cu": {"atoms": 10, "hirshfeld_moment_muB": 0.0}}, "the partner's middle": {"Ti": {"atoms": 30, "hirshfeld_moment_muB": 0.01}}}, "work_functions_of_the_bare_faces_eV": {"wire": 3.94, "partner, as strained": 3.98}, "sum_of_the_sizes_of_the_atoms_moments_muB": {"joined": 11.8, "parted between the materials": 25.3, "parted within the wire": 10.7}, "with_more_or_fewer_of_the_wires_atoms": {"about": "These are on the relaxations' mesh, with atoms taken from or given to bulk CuAl2. The search's slabs have only about 8 Å of the wire, with a free face, and could slide and rebuild.", "lowest_slab_found_by_atoms_added_eV": {"-3": 1.79, "0": 0.0, "+3": 0.13, "+6": 1.39, "+9": 1.05, "+12": 2.18}}}, "structure": {"about": "The superlattice's repeat, relaxed in r²SCAN, in Å. The interface is at z = 10.82, with the wire below it, and x is the wire's [010].", "cell": [[6.001, 6.001, 0.0], [-12.001, 6.001, 0.0], [-1.724, -0.366, 21.631]], "atoms": ["Cu -4.832 5.656 0.276", "Al -7.832 8.625 0.277", "Al -4.163 10.399 0.410", "Al -1.536 2.360 0.466", "Cu -6.866 10.851 1.304", "Cu -3.825 7.807 1.309", "Cu 2.045 7.750 1.379", "Cu -0.999 4.820 1.386", "Cu -10.013 7.780 1.394", "Cu -6.724 4.520 1.490", "Al -7.893 6.679 2.381", "Al -5.972 8.686 2.453", "Al 3.033 3.827 2.572", "Al -3.003 3.805 2.574", "Al -1.953 6.792 2.580", "Al -2.824 9.733 2.607", "Al 4.116 6.760 2.618", "Al 0.047 2.763 2.635", "Al 1.081 5.734 2.637", "Al -10.817 5.702 2.667", "Al 0.032 8.600 2.714", "Al -4.893 5.783 2.727", "Cu -6.881 10.729 3.722", "Cu -0.956 4.775 3.767", "Cu -3.958 7.831 3.772", "Cu -9.896 7.752 3.776", "Cu -3.898 1.758 3.778", "Cu -6.928 4.780 3.853", "Al 3.045 5.679 4.929", "Al -3.026 5.758 4.933", "Al -1.859 2.716 4.944", "Al -7.880 8.732 4.946", "Al 1.118 3.837 4.956", "Al 0.036 0.799 4.959", "Al 0.014 6.843 4.967", "Al -4.872 9.835 4.984", "Al -4.868 3.814 4.988", "Al -6.000 6.856 5.013", "Al -8.946 5.742 5.014", "Al -1.897 8.738 5.030", "Cu -0.972 4.810 6.137", "Cu -6.892 10.754 6.155", "Cu -3.902 1.744 6.155", "Cu -9.940 7.784 6.178", "Cu -3.958 7.827 6.203", "Cu -6.909 4.764 6.251", "Al -1.827 0.771 7.215", "Al -1.926 6.893 7.235", "Al 1.174 5.638 7.257", "Al -3.061 3.869 7.273", "Al -0.019 2.790 7.279", "Al 3.125 3.749 7.336", "Al -5.886 2.693 7.361", "Al -4.943 5.833 7.365", "Al -7.876 6.831 7.378", "Al -10.879 5.759 7.397", "Al -5.959 8.755 7.429", "Al -2.906 9.814 7.481", "Cu -1.071 4.983 8.526", "Cu -3.721 1.651 8.543", "Cu -10.021 7.832 8.622", "Cu -6.882 10.791 8.668", "Cu -3.909 7.835 8.711", "Cu -6.819 4.665 8.717", "Al -0.414 1.166 9.507", "Al -1.485 8.213 9.574", "Al -3.493 5.620 9.662", "Al 2.961 5.256 9.666", "Al -4.753 10.006 9.688", "Al -8.860 5.825 9.717", "Al 0.568 6.435 9.774", "Al -2.217 3.233 9.789", "Al -7.936 8.699 9.791", "Al 0.584 3.674 9.798", "Al -5.989 6.785 9.852", "Al -5.004 3.243 9.965", "Ti -1.459 5.522 11.368", "Ti -10.333 7.742 11.405", "Ti -3.289 1.288 11.420", "Ti -7.058 4.312 11.514", "Ti -3.246 8.133 11.541", "Ti -6.745 11.574 11.575", "Ti -5.940 8.857 11.853", "Ti -7.826 6.967 11.929", "Ti 1.273 4.975 11.974", "Ti -0.881 2.496 12.065", "Ti -3.498 3.924 12.086", "Ti -0.032 7.612 12.111", "Ti -9.793 4.873 12.151", "Ti -4.847 6.112 12.358", "Ti -8.458 9.607 12.383", "Ti -2.094 6.993 13.915", "Ti -0.974 4.518 13.997", "Ti 3.786 5.723 13.998", "Ti -5.613 3.425 14.028", "Ti -5.754 10.567 14.072", "Ti -9.442 6.852 14.077", "Ti 1.459 3.311 14.098", "Ti -3.160 2.231 14.109", "Ti -4.515 8.123 14.147", "Ti -6.860 5.769 14.156", "Ti -8.345 3.625 14.201", "Ti 1.159 6.067 14.411", "Ti -0.072 1.185 14.465", "Ti -7.198 8.354 14.532", "Ti -3.571 4.896 14.685", "Ti -0.291 7.559 16.027", "Ti -8.688 9.934 16.117", "Ti -9.849 5.037 16.216", "Ti -1.458 2.752 16.338", "Ti -5.100 6.347 16.358", "Ti -3.026 0.602 16.507", "Ti -6.674 4.163 16.567", "Ti 0.722 4.223 16.619", "Ti -10.228 7.712 16.624", "Ti -1.735 5.425 16.634", "Ti -5.412 8.994 16.646", "Ti -7.730 6.592 16.648", "Ti -12.513 5.413 16.669", "Ti -2.913 7.889 16.681", "Ti -4.158 3.008 16.691", "Ti -7.492 8.605 18.368", "Ti 0.922 6.165 18.392", "Ti -3.840 4.972 18.502", "Ti -0.301 1.353 18.566", "Ti -6.139 2.636 18.611", "Ti 3.599 5.186 18.623", "Ti -8.747 3.722 18.656", "Ti -0.957 4.064 18.813", "Ti -9.323 6.450 18.860", "Ti -4.796 7.582 18.874", "Ti 1.766 3.114 19.140", "Ti -6.548 5.341 19.232", "Ti -2.065 6.854 19.246", "Ti -5.499 10.450 19.293", "Ti -3.009 1.900 19.301", "Cu 0.561 7.338 20.675", "Cu -2.578 4.207 20.701", "Cu -8.020 9.751 20.707", "Cu -11.010 6.674 20.825", "Al -4.906 3.702 20.839", "Al -6.831 7.600 20.859", "Al 1.985 5.353 20.946", "Al -1.377 0.163 21.082", "Al -9.131 5.097 21.092", "Al -0.518 2.738 21.098", "Cu -3.940 8.690 21.194", "Al -7.426 2.849 21.201", "Al -4.099 6.186 21.247", "Al -0.828 5.589 21.530"]}, "notes_on_the_results": {"doubts": ["Every layer of the partner has left its own lattice, by 0.51 Å or more, so the values are for that distorted crystal.", "The superlattice has an electronic state 0.10 eV below the one in which it was relaxed. The works take that state, with no new relaxation.", "For the superlattice our DFT code warned of lost_moment (in PBEsol and RPBE).", "For the parted cell our DFT code warned of changed_order (in r²SCAN, r²SCAN+rVV10 and RPBE), lost_moment (in PBEsol and RPBE) and unconfirmed_state (in PBEsol and RPBE).", "For the cell that is parted in the wire our DFT code warned of lost_moment (in PBEsol and RPBE) and unconfirmed_state (in r²SCAN and r²SCAN+rVV10).", "For the parted cell with a perfect face our DFT code warned of lost_moment (in PBEsol and RPBE) and unconfirmed_state (in PBEsol and RPBE)."]}, "run_times": ["search for the interface's forms with the learned potentials PET-MAD-XS and PET-MAD, 3 runs (132 atoms): 1,173 to 1,881 s each on 16 vCPUs (AMD EPYC, Intel Xeon).", "r²SCAN relaxation of a bulk crystal, in our DFT code, 2 runs (2 to 12 atoms): 9 to 26 s each on 8 vCPUs (AMD EPYC).", "r²SCAN relaxation, in our DFT code, 9 runs (129 to 135 atoms): 170 to 316 s each on 16 vCPUs (AMD EPYC).", "r²SCAN relaxation, in our DFT code, 15 runs (132 to 150 atoms): 10 to 38 s each on one H200.", "anneals by molecular dynamics, and relaxations with a learned potential, and not DFT, 2 runs (132 to 135 atoms): 358 to 388 s each on one shared H100.", "r²SCAN relaxation, in our DFT code (135 atoms): 21 s on one H100.", "r²SCAN single point, in our DFT code, 12 runs (132 to 150 atoms): 10 to 394 s each on one H200.", "search for the second interface's translation with the learned potential PET-MAD (150 atoms): 289 s on 8 vCPUs (AMD EPYC).", "r²SCAN+rVV10 relaxation of a bulk crystal, in our DFT code (12 atoms): 29 s on 8 vCPUs (AMD EPYC).", "r²SCAN+rVV10 single point, in our DFT code (150 atoms): 141 s on one H100.", "PBEsol relaxation of a bulk crystal, in our DFT code (12 atoms): 38 s on 8 vCPUs (AMD EPYC).", "PBEsol single point, in our DFT code, 2 runs (150 atoms): 23 to 96 s each on one H200.", "RPBE relaxation of a bulk crystal, in our DFT code (12 atoms): 30 s on 8 vCPUs (AMD EPYC).", "RPBE single point, in our DFT code, 3 runs (150 atoms): 44 to 109 s each on one H200.", "r²SCAN+rVV10 single point, in our DFT code, 3 runs (150 atoms): 113 to 432 s each on one H200.", "PBEsol single point, in our DFT code, 2 runs (150 atoms): 34 to 122 s each on one H100.", "RPBE single point, in our DFT code (150 atoms): 56 s on one H100.", "r²SCAN single point, in our DFT code (150 atoms): 124 s on one H100."]}